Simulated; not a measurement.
{"material": "Pnma Ca₂Si(001) on Fm-3m K₂Pt(111)", "family": "junctions of semiconductors and insulators", "design": {"substrate": "K2Pt", "film": "Ca2Si", "fit": 1}, "method": "One abrupt interface between two stoichiometric slabs in vacuum, at 0 K, with the film strained to the substrate. Indices are on the axes of each space group's standard setting. Each crystal was relaxed beforehand in r²SCAN+rVV10 in VASP. The learned potential PET-MAD ranked its faces and endings, and with D3 chose the arrangement, and but for magnetic metals and some other magnets set the film's thinning and inner displacements and each slab's far face, which DFT holds as they are. r²SCAN+rVV10 in our DFT code (PAW, 480 eV, dipole correction) relaxed up to 6 Å on each side of the interface, and the same atoms of each slab alone, for up to three pairs of endings. The values are those of the pair with the highest work of separation less the cost of its two cuts, which is the potential's less what the bare slabs gain in DFT. Band edges are those of the unstrained bulk crystals in HSE06, plus any spin–orbit shift from r²SCAN in VASP, lined up by the atoms' potentials in each slab's middle, and followed to the interface along any field there.", "check_against_measurements": {"summary": "The valence offsets were compared with published measurements on 103 pairs, whatever face was measured, and the conduction offsets on 40, many of them derived from measured gaps. They were 0.91 and 0.93 eV off (root mean square). Half of the valence offsets were within 0.38 eV, but 19 missed by over 1 eV, and the worst by 3.9 eV. Sorted afterwards, those with a face that is said to be made neutral by a partly filled plane, or with a warning of a field, did no better than predicting no change, and those with a gap of over 6 eV were about 1.2 eV off. The work and the dipole are unchecked. About a fifth of the library was added after this comparison: most of its magnets, ordered alloys and semimetals, every crystal of over 24 atoms, and those with Pr, Nd or a noble gas.", "properties": {"valence offset": {"bar": "missed, with a mean error in a change of 0.92 eV, against a bar of 0.35 and 1.76 for predicting no change", "least_change_taken_as_resolved": "0.95 eV"}, "conduction offset": {"bar": "missed, with a mean error in a change of 0.70 eV, against a bar of 0.35 and 1.42 for predicting no change", "least_change_taken_as_resolved": "0.95 eV"}}}, "known_limit": "Our DFT code often warns that a k-mesh, which is shifted off Γ, lacks the crystal's symmetry. For 107 bulk crystals with that warning, the HSE06 gaps were within 0.1 eV of VASP's. Its effect on the slabs is untested.", "warnings": ["Nothing tests how far the two crystals would react in time, or whether this interface could be grown. Other faces, endings or oxygen contents can give very different values."], "caution": "Some of these results are doubtful; see the notes after them.", "substrate": {"formula": "K2Pt", "space_group": "Fm-3m", "lattice_lengths_A": [7.495, 7.495, 7.495], "face": "(111)", "cells_in_the_ending": 1, "outer_planes_before_relaxing": "K, Pt at 1.1 Å, K at 2.2 Å", "on_the_relaxed_bare_face": "each element's outermost atom lies at a depth of 0.0 Å for K and 1.1 Å for Pt", "hse06_gap_eV": 1.82, "r2scan_rvv10_gap_without_spin_orbit_coupling_eV": 1.55, "spin_orbit_coupling_included": true, "bare_ionisation_energy_eV": 3.04, "bare_electron_affinity_eV": 1.21}, "film": {"formula": "Ca2Si", "space_group": "Pnma", "lattice_lengths_A": [7.59, 4.809, 8.998], "face": "(001)", "cells_in_the_ending": 1, "outer_planes_before_relaxing": "Ca, CaSi at 0.8 Å, CaSi at 2.4 Å", "on_the_relaxed_bare_face": "each element's outermost atom lies at a depth of 0.0 Å for Ca and 0.6 Å for Si", "note": "The lattice lengths are the unstrained crystal's, and the bare levels the strained film's.", "hse06_gap_eV": 0.68, "r2scan_rvv10_gap_without_spin_orbit_coupling_eV": 0.5, "spin_orbit_coupling_included": false, "bare_ionisation_energy_eV": 2.82, "bare_electron_affinity_eV": 2.14}, "fit": "2 cells of Ca₂Si(001) on 3 of K₂Pt(111), with [110] along [1-21], in 73.0 Å² and 114 atoms; the film is strained by +4.7% and −4.6% in the plane and +0.5% along its normal", "values": {"valence_offset_eV": 1.63, "conduction_offset_eV": 0.48, "work_of_separation_J_per_m2": 0.85, "shortest_distance_across_A": 2.82, "interface_dipole_eV": 1.41, "alignment": "staggered (type II), with the lower conduction edge in K₂Pt and the higher valence edge in Ca₂Si"}, "standard_errors": {"valence_offset_eV": 0.2, "conduction_offset_eV": 0.2, "interface_dipole_eV": 0.2}, "definitions": {"valence_offset_eV": "The film's valence edge less the substrate's.", "conduction_offset_eV": "The film's conduction edge less the substrate's.", "work_of_separation_J_per_m2": "The energy to part the interface into two relaxed slabs, with the film still strained.", "shortest_distance_across_A": "The shortest distance between an atom of the substrate and one of the film.", "interface_dipole_eV": "How far joining raises the film's levels against the substrate's, from where a common vacuum level puts them.", "standard_errors": "Rough allowances for tied endings, a field in a slab, charge in r²SCAN's bands or a semimetal's gap on the k-mesh. They aren't statistical, and leave out the method's own error."}, "search": ["the learned potential PET-MAD, with D3's dispersion, relaxed 32 placings, and has a work of separation of 0.91 J/m² for this one", "K₂Pt ends, before relaxing and in one cell of its face, in K, Pt at 1.1 Å, K at 2.2 Å", "Ca₂Si ends, before relaxing and in one cell of its face, in Ca, CaSi at 0.8 Å, CaSi at 2.4 Å"], "other_endings": [], "bonding": "shortest distance across 2.82 Å (Ca–Pt, the film's atom first); contacts within 1.17 times their covalent radii and 0.7 Å of both atoms' shortest: Ca–Pt 9.6 per nm² at 2.82–3.15 Å, Si–K 6.9 per nm² at 3.28–3.63 Å, Ca–K 5.5 per nm² at 3.34–3.48 Å", "structure": {"cell_A": [[0.0, 9.18, 0.0], [-7.95, -4.59, 0.0], [0.0, 0.0, 60.48]], "symbols": "K Pt K K Pt K K Pt K K Pt K K Pt K K Pt K K Pt K K Pt K K Pt K K Pt K K Pt K K Pt K K Pt K K Pt K K Pt K K Pt K K Pt K K Pt K Ca Si Ca Ca Si Ca Ca Si Ca Ca Si Ca Ca Si Ca Ca Si Ca Ca Si Ca Ca Si Ca Ca Si Ca Ca Si Ca Ca Si Ca Ca Si Ca Ca Si Ca Ca Si Ca Ca Si Ca Ca Si Ca Ca Si Ca Ca Si Ca Ca Si Ca Ca Si Ca", "substrate_atoms": 54, "positions_from_the_learned_potential_A": [[-5.29, 0.01, 6.98], [-2.64, 1.54, 8.14], [-5.29, 3.07, 9.22], [-2.65, 1.53, 11.37], [-5.3, 3.06, 12.44], [-5.3, 0.0, 13.52], [-5.3, 3.06, 15.69], [-5.3, 0.0, 16.77], [-2.65, 1.53, 17.85], [-5.3, 0.0, 20.02], [-2.65, 1.53, 21.1], [-5.3, 3.06, 22.18], [-2.65, 1.53, 24.34], [-5.3, 3.06, 25.42], [-5.36, -0.05, 26.31], [-5.4, 2.93, 28.6], [-4.78, 0.83, 30.93], [-1.81, 1.78, 29.82], [-7.94, -4.58, 6.98], [-5.29, -3.05, 8.14], [-7.94, -1.52, 9.22], [-5.3, -3.06, 11.37], [0.0, 3.06, 12.44], [0.0, 0.0, 13.52], [0.0, 3.06, 15.69], [0.0, 0.0, 16.77], [-5.3, -3.06, 17.85], [0.0, 0.0, 20.02], [-5.3, -3.06, 21.1], [0.0, 3.06, 22.18], [-5.3, -3.06, 24.34], [-0.0, 3.06, 25.42], [-7.86, -4.48, 26.5], [-7.85, 0.39, 29.63], [-7.76, 3.73, 30.52], [-5.71, -2.57, 30.26], [-2.64, 4.6, 6.98], [-7.94, 1.54, 8.14], [-2.64, -1.52, 9.22], [-7.95, 1.53, 11.37], [-2.65, -1.53, 12.44], [-2.65, 4.59, 13.52], [-2.65, -1.53, 15.69], [-2.65, 4.59, 16.77], [-0.0, 6.12, 17.85], [-2.65, 4.59, 20.02], [0.0, 6.12, 21.1], [-2.65, -1.53, 22.18], [0.0, 6.12, 24.34], [-2.65, -1.53, 25.42], [-2.63, 4.53, 26.4], [-2.63, -1.46, 28.52], [-3.12, 4.69, 29.49], [-2.15, 6.61, 31.6], [-6.06, 4.01, 53.5], [-0.94, 8.29, 52.91], [-6.43, -1.2, 52.89], [-7.36, 1.76, 51.4], [-4.91, 6.01, 51.2], [-0.04, 0.68, 50.52], [-5.99, -0.45, 49.18], [-6.88, 2.6, 48.6], [-5.32, 5.3, 48.25], [-0.54, -0.19, 46.94], [-6.93, -2.09, 46.58], [-7.81, 0.99, 46.01], [-5.82, 4.43, 44.65], [-0.97, 8.24, 44.08], [-6.51, -1.34, 43.73], [-7.3, 1.86, 42.42], [-4.89, 6.04, 42.06], [-0.04, 0.67, 41.49], [-6.0, -0.48, 40.13], [-6.88, 2.6, 39.56], [-5.32, 5.3, 39.2], [-0.54, -0.19, 37.89], [-6.93, -2.09, 37.54], [-7.77, 1.03, 36.91], [-5.78, 4.39, 35.65], [-0.98, 8.19, 34.98], [-6.58, -1.27, 34.67], [-6.98, 1.78, 32.95], [-4.9, 6.02, 33.36], [-7.82, -3.84, 32.8], [-2.09, 1.72, 53.5], [-4.92, 1.4, 52.91], [-2.45, 5.68, 52.89], [-3.39, -0.53, 51.4], [-0.94, 3.71, 51.2], [-4.01, 2.97, 50.52], [-2.01, 6.44, 49.18], [-2.9, 0.31, 48.6], [-1.34, 3.0, 48.25], [-4.52, 2.1, 46.94], [-2.96, 4.8, 46.58], [-3.84, -1.3, 46.01], [-1.85, 2.13, 44.65], [-4.94, 1.36, 44.08], [-2.53, 5.55, 43.73], [-3.33, -0.44, 42.42], [-0.92, 3.75, 42.06], [-4.01, 2.97, 41.49], [-2.03, 6.41, 40.13], [-2.9, 0.31, 39.56], [-1.34, 3.0, 39.2], [-4.52, 2.1, 37.89], [-2.96, 4.8, 37.54], [-3.86, -1.36, 36.83], [-1.93, 2.1, 35.53], [-5.04, 1.35, 35.17], [-2.41, 5.52, 34.7], [-3.6, -0.25, 33.27], [-0.96, 3.61, 32.93], [-3.9, 3.45, 32.1]], "relaxed_positions_A": [[-5.29, 0.01, 6.98], [-2.64, 1.54, 8.14], [-5.29, 3.07, 9.22], [-2.65, 1.53, 11.37], [-5.3, 3.06, 12.44], [-5.3, 0.0, 13.52], [-5.3, 3.06, 15.69], [-5.3, 0.0, 16.77], [-2.65, 1.53, 17.85], [-5.3, 0.0, 20.02], [-2.65, 1.53, 21.1], [-5.3, 3.06, 22.18], [-2.65, 1.53, 24.34], [-5.3, 3.06, 25.42], [-5.35, -0.06, 26.37], [-5.32, 3.02, 28.45], [-5.13, 1.17, 31.02], [-2.03, 1.81, 29.98], [-7.94, -4.58, 6.98], [-5.29, -3.05, 8.14], [-7.94, -1.52, 9.22], [-5.3, -3.06, 11.37], [0.0, 3.06, 12.44], [0.0, 0.0, 13.52], [0.0, 3.06, 15.69], [0.0, 0.0, 16.77], [-5.3, -3.06, 17.85], [0.0, 0.0, 20.02], [-5.3, -3.06, 21.1], [0.0, 3.06, 22.18], [-5.3, -3.06, 24.34], [0.0, 3.06, 25.42], [-7.89, -4.48, 26.43], [-7.9, 0.2, 29.82], [-7.0, 3.23, 30.94], [-5.66, -2.52, 30.36], [-2.64, 4.6, 6.98], [-7.94, 1.54, 8.14], [-2.64, -1.52, 9.22], [-7.95, 1.53, 11.37], [-2.65, -1.53, 12.44], [-2.65, 4.59, 13.52], [-2.65, -1.53, 15.69], [-2.65, 4.59, 16.77], [0.0, 6.12, 17.85], [-2.65, 4.59, 20.02], [0.0, 6.12, 21.1], [-2.65, -1.53, 22.18], [0.0, 6.12, 24.34], [-2.65, -1.53, 25.42], [-2.61, 4.55, 26.44], [-2.5, -1.53, 28.51], [-3.14, 4.79, 29.56], [-2.05, 6.67, 31.68], [-6.11, 4.02, 53.7], [-0.99, 8.29, 53.11], [-6.47, -1.2, 53.1], [-7.41, 1.77, 51.6], [-4.96, 6.01, 51.4], [-0.08, 0.68, 50.73], [-6.03, -0.44, 49.38], [-6.92, 2.61, 48.81], [-5.36, 5.3, 48.45], [-0.59, -0.19, 47.14], [-6.98, -2.08, 46.79], [-7.86, 1.0, 46.22], [-5.87, 4.43, 44.86], [-1.01, 8.25, 44.29], [-6.55, -1.33, 43.93], [-7.35, 1.86, 42.62], [-4.94, 6.05, 42.26], [-0.08, 0.68, 41.69], [-6.05, -0.47, 40.33], [-6.92, 2.61, 39.76], [-5.36, 5.3, 39.4], [-0.59, -0.19, 38.1], [-6.98, -2.08, 37.74], [-7.83, 1.03, 37.19], [-5.81, 4.4, 35.8], [-1.04, 8.2, 35.13], [-6.72, -1.34, 34.9], [-7.1, 1.67, 33.28], [-4.93, 6.12, 33.51], [-7.78, -3.96, 32.85], [-2.13, 1.72, 53.7], [-4.96, 1.41, 53.11], [-2.5, 5.69, 53.1], [-3.43, -0.53, 51.6], [-0.98, 3.72, 51.4], [-4.06, 2.98, 50.73], [-2.06, 6.44, 49.38], [-2.95, 0.31, 48.81], [-1.39, 3.01, 48.45], [-4.57, 2.11, 47.14], [-3.0, 4.8, 46.79], [-3.88, -1.3, 46.22], [-1.9, 2.14, 44.86], [-4.99, 1.36, 44.29], [-2.58, 5.55, 43.93], [-3.38, -0.43, 42.62], [-0.96, 3.75, 42.26], [-4.06, 2.97, 41.69], [-2.07, 6.41, 40.33], [-2.95, 0.31, 39.76], [-1.39, 3.01, 39.4], [-4.57, 2.11, 38.1], [-3.0, 4.8, 37.74], [-3.91, -1.33, 36.99], [-2.05, 2.01, 35.61], [-5.13, 1.28, 35.42], [-2.46, 5.51, 34.86], [-3.83, -0.15, 33.26], [-1.09, 3.51, 33.03], [-4.11, 3.62, 32.11]], "largest_force_eV_per_A": 0.054}, "notes_on_the_results": {"warnings": ["In r²SCAN's narrower gaps the two crystals' bands overlap, so charge that passes between them may make the offsets too small.", "The joined cell has rearranged, moving an atom of K in K₂Pt by 2.3 Å, and another search could end elsewhere."]}, "run_times": ["structure search with the learned potential PET-MAD and D3 (114 atoms): 355 s on 16 vCPUs (Intel Xeon).", "r²SCAN+rVV10 potentials and edges of a bulk crystal in our DFT code, 2 runs (3 to 12 atoms): 7 s each on 16 vCPUs (AMD EPYC).", "HSE06 band edges of a bulk crystal in our DFT code, 2 runs (3 to 12 atoms): 7 to 19 s each on 16 vCPUs (AMD EPYC, Intel Xeon).", "r²SCAN+rVV10 relaxation of a slab in our DFT code, 3 runs (54 to 114 atoms): 50 to 534 s each on 16 vCPUs (AMD EPYC).", "r²SCAN+rVV10 single point of a slab in our DFT code, 3 runs (54 to 114 atoms): 55 to 311 s each on 16 vCPUs (AMD EPYC)."]}